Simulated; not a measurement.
{"formula": "Zn3(AsO4)2", "space_group": "C2/c", "property": "Bader charges", "method": {"name": "r²SCAN, with Bader's analysis of the density", "program": "our DFT code", "known_error": "In our tests on over 100 crystals, our DFT code's and VASP's mean charges of an element differed by 0.01 e in the median, and by about 0.3 e at most, in perchlorates, where our DFT code's match a calculation with all the electrons."}, "notes": ["A Bader charge is not an oxidation state: in a salt it's usually smaller, and in an alloy it also counts how the atoms share the space.", "Our own script averages the atoms' charges, and gives any maximum of the density on a bond between two like atoms of a non-metal or metalloid to those atoms.", "The remaining notes are on the crystal's structure and ground state.", "The gap in r²SCAN is typically 20 to 30% too narrow, by our tests."], "values": {"mean_charges_e": {"Zn": 1.4, "As": 2.85, "O": -1.24}, "mean_basin_volumes_Å3": {"Zn": 10.9, "As": 7.7, "O": 15.6}}, "structure": {"cell": {"a": 8.408, "b": 5.918, "c": 14.674, "beta": 107.53}, "sites": [["Zn", "4e", 0, 0.2506, 0.25], ["Zn", "8f", 0.2552, 0.0646, 0.932], ["As", "8f", 0.1515, 0.0796, 0.6298], ["O", "8f", 0.0267, 0.0333, 0.3567], ["O", "8f", 0.1003, 0.319, 0.567], ["O", "8f", 0.2089, 0.3934, 0.2615], ["O", "8f", 0.2262, 0.1073, 0.0642]], "relaxed_in": "r²SCAN", "starting_structure": "a guess, made by putting other elements into another crystal's structure, and relaxing or resizing it with learned potentials"}, "ground_state": {"method": "r²SCAN", "program": "our DFT code", "energy_above_hull_meV_per_atom": 0, "magnetic_order": "none"}, "run_times": {"this_property": ["Our DFT code, r²SCAN single point with Bader charges (26 atoms, 120 k-points): 17 s on 16 vCPUs (AMD EPYC)."]}}